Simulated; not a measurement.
{"material": "Pm-3n V₃Ge(100) on P4/nmm Ba₂OTe(001)", "family": "metals on semiconductors and insulators", "design": {"substrate": "Ba2OTe", "film": "V3Ge", "fit": 1}, "method": "One abrupt interface between two stoichiometric slabs in vacuum, at 0 K, with the film strained to the substrate. Indices are on the axes of each space group's standard setting. Each crystal was relaxed beforehand in r²SCAN+rVV10 in VASP. The learned potential PET-MAD ranked its faces and endings, and with D3 chose the arrangement, and but for magnetic metals and some other magnets set the film's thinning and inner displacements and each slab's far face, which DFT holds as they are. r²SCAN+rVV10 in our DFT code (PAW, 480 eV, dipole correction) relaxed up to 6 Å on each side of the interface, and the same atoms of each slab alone, for up to three pairs of endings. The values are those of the pair with the highest work of separation less the cost of its two cuts, which is the potential's less what the bare slabs gain in DFT. Band edges are those of the unstrained bulk crystals in HSE06, plus any spin–orbit shift from r²SCAN in VASP, lined up by the atoms' potentials in each slab's middle, and followed to the interface along any field there.", "check_against_measurements": {"summary": "The barriers were compared with published measurements on 249 pairs, whatever face was measured and with a pair's two barriers related by its measured gap, and were 0.45 eV off for electrons and 0.53 for holes (root mean square), with the largest misses on wide gaps. Their differences between two substrates under one metal beat predicting none, though for electrons only narrowly without the gaps of over 5 eV, but those between two metals on one substrate didn't: they were 0.44 eV off against 0.38, though 70% of those measured at 0.2 eV or more had the right sign. The works were compared with those of 62 pairs, mostly from liquid drops on ceramics or glass and then raised by 28% (the median by which the solid metals' calculated surface energies exceed their liquids' measured surface tensions), and were 0.76 J/m² too high on average, most of all on nitrides, SiC and diamond, and their differences were worse than predicting none (1.04 against 0.54 J/m²). The dipole is unchecked. Where two metals' barriers were calculated to differ by 0.65 eV or more, the measured difference was typically a third of that, so a ranking of metals is the calculation's, and may not hold in real contacts. The 25 electron barriers that were calculated at 0.6 eV or less, with 1.5 eV or more for holes, were 0.5 eV too low on average. About a fifth of the library was added after this comparison: most of its magnets, ordered alloys and semimetals, every crystal of over 24 atoms, and those with Pr, Nd or a noble gas. Eleven electron barriers with those metals, seven of them Cr's, were then 0.77 eV off, or 0.43 without Cr on BN, which was 2.2 eV too low. Three more were stopped unfinished.", "properties": {"electron barrier": {"bar": "missed, with an error in a change of substrate of 0.63 eV, against a bar of 0.40 and 1.31 for predicting no change", "least_change_taken_as_resolved": "0.65 eV"}, "hole barrier": {"bar": "missed, with an error in a change of substrate of 0.80 eV, against a bar of 0.40 and 1.71 for predicting no change", "least_change_taken_as_resolved": "0.8 eV"}}, "failed": {"a barrier's change between two metals on one substrate": "an error of 0.44 eV, against a bar of 0.40 and 0.38 for predicting no change", "work of separation": "an error in a change of 1.04 J/m², against a bar of 0.45 and 0.54 for predicting no change"}}, "known_limit": "Against measurements of liquid metals on crystals with a gap, this method's works of separation did worse than predicting no change. They are those of ideal, clean faces, and can be many times the measured ones, above all on diamond, SiC and nitrides.", "warnings": ["V₃Ge is taken to have no magnetic order, and so has no spin here, whether or not r²SCAN would give it a moment.", "Nothing tests how far the two crystals would react in time, or whether this interface could be grown. Other faces, endings or oxygen contents can give very different values."], "substrate": {"formula": "Ba2OTe", "space_group": "P4/nmm", "lattice_lengths_A": [5.042, 5.042, 9.982], "face": "(001)", "cells_in_the_ending": 1, "outer_planes_before_relaxing": "Ba, Te at 0.4 Å, O at 2.4 Å", "on_the_relaxed_bare_face": "each element's outermost atom lies at a depth of 0.0 Å for Ba, 0.3 Å for Te and 2.4 Å for O", "hse06_gap_eV": 2.42, "r2scan_rvv10_gap_without_spin_orbit_coupling_eV": 2.1, "spin_orbit_coupling_included": true, "bare_ionisation_energy_eV": 4.44, "bare_electron_affinity_eV": 2.03}, "film": {"formula": "V3Ge", "space_group": "Pm-3n", "lattice_lengths_A": [4.73, 4.73, 4.73], "face": "(100)", "cells_in_the_ending": 1, "outer_planes_before_relaxing": "V, V₂Ge at 1.2 Å, V at 2.4 Å", "on_the_relaxed_bare_face": "each element's outermost atom lies at a depth of 0.0 Å for V and 1.1 Å for Ge", "note": "The lattice lengths are the unstrained crystal's, and the bare levels the strained film's.", "bare_work_function_eV": 3.59}, "fit": "5 cells of V₃Ge(100) on 4 of Ba₂OTe(001), with [02-1] along [100], in 101.7 Å² and 164 atoms; the film is strained by −4.7% and −4.7% in the plane and +3.5% along its normal", "values": {"electron_barrier_eV": 0.22, "hole_barrier_eV": 2.19, "work_of_separation_J_per_m2": 0.93, "shortest_distance_across_A": 2.77, "interface_dipole_eV": 1.34}, "standard_errors": {}, "definitions": {"electron_barrier_eV": "The substrate's conduction edge less the Fermi level.", "hole_barrier_eV": "The Fermi level less the substrate's valence edge.", "work_of_separation_J_per_m2": "The energy to part the interface into two relaxed slabs, with the film still strained.", "shortest_distance_across_A": "The shortest distance between an atom of the substrate and one of the film.", "interface_dipole_eV": "How far joining raises the film's levels against the substrate's, from where a common vacuum level puts them."}, "search": ["the learned potential PET-MAD, with D3's dispersion, relaxed 32 placings of 2 pairs of endings, and has a work of separation of 1.00 J/m² for this one", "Ba₂OTe ends, before relaxing and in one cell of its face, in Ba, Te at 0.4 Å, O at 2.4 Å", "V₃Ge ends, before relaxing and in one cell of its face, in V, V₂Ge at 1.2 Å, V at 2.4 Å"], "other_endings": ["in the same DFT with V₃Ge ending in V₂Ge, V at 1.2 Å, V₂Ge at 2.4 Å, which ranks 0.04 J/m² behind: electron barrier 0.21 eV, hole barrier 2.21 eV, dipole +2.01 eV and work of separation 0.85 J/m², with a bare work function of 4.25 eV for V₃Ge and V–Ba nearest across (its joined cell's furthest atom, of Te, moved 0.30 Å)"], "bonding": "shortest distance across 2.77 Å (V–Te, the film's atom first); contacts within 1.17 times their covalent radii and 0.7 Å of both atoms' shortest: V–Te 5.9 per nm² at 2.77–3.04 Å, V–Ba 9.8 per nm² at 3.06–3.89 Å, Ge–Ba 3.0 per nm² at 3.45–3.79 Å", "structure": {"cell_A": [[10.083, 0.0, 0.0], [0.0, 10.083, 0.0], [0.0, 0.0, 43.2]], "symbols": "Ba Te O Ba Ba O Te Ba Ba Te O Ba Ba O Te Ba Ba Te O Ba Ba O Te Ba Ba Te O Ba Ba O Te Ba Ba Te O Ba Ba O Te Ba Ba Te O Ba Ba O Te Ba Ba Te O Ba Ba O Te Ba Ba Te O Ba Ba O Te Ba V V Ge V V V Ge V V V Ge V V V Ge V V V Ge V V V Ge V V V Ge V V V Ge V V V Ge V V V Ge V V V Ge V V V Ge V V V Ge V V V Ge V V V Ge V V V Ge V V V Ge V V V Ge V V V Ge V V V Ge V V V Ge V V V Ge V V V Ge V V V Ge V V V Ge V", "substrate_atoms": 64, "positions_from_the_learned_potential_A": [[0.0, 2.52, 6.76], [2.52, 0.0, 7.08], [0.0, 2.53, 9.14], [10.08, 10.08, 10.04], [2.51, 2.52, 10.04], [2.52, 0.0, 10.92], [0.0, 2.52, 13.0], [2.52, 0.0, 13.36], [0.0, 2.52, 16.67], [2.52, 0.0, 17.02], [0.0, 2.52, 19.11], [10.07, 10.08, 19.93], [2.51, 2.53, 19.99], [2.51, 0.01, 20.82], [10.06, 2.48, 22.98], [2.35, 0.0, 23.28], [0.0, 7.57, 6.76], [2.52, 5.04, 7.08], [0.0, 7.57, 9.14], [10.08, 5.04, 10.04], [2.51, 7.56, 10.04], [2.52, 5.04, 10.92], [0.0, 7.56, 13.0], [2.52, 5.04, 13.36], [0.0, 7.56, 16.67], [2.52, 5.04, 17.02], [0.0, 7.56, 19.11], [0.0, 5.05, 19.95], [2.51, 7.59, 19.9], [2.55, 5.08, 20.81], [0.0, 7.54, 22.75], [2.59, 5.31, 23.22], [5.05, 2.52, 6.76], [7.56, 0.0, 7.08], [5.05, 2.53, 9.14], [5.04, 10.08, 10.04], [7.56, 2.52, 10.04], [7.56, 0.0, 10.92], [5.04, 2.52, 13.0], [7.56, 0.0, 13.36], [5.04, 2.52, 16.67], [7.56, 0.0, 17.02], [5.04, 2.52, 19.11], [5.03, 0.0, 19.98], [7.59, 2.5, 19.93], [7.53, 0.0, 20.82], [4.72, 2.46, 23.51], [7.62, 9.96, 23.27], [5.05, 7.57, 6.76], [7.56, 5.04, 7.08], [5.05, 7.57, 9.14], [5.04, 5.04, 10.04], [7.56, 7.56, 10.04], [7.56, 5.04, 10.92], [5.04, 7.56, 13.0], [7.56, 5.04, 13.36], [5.04, 7.56, 16.67], [7.56, 5.04, 17.02], [5.04, 7.56, 19.11], [5.05, 5.04, 19.93], [7.56, 7.55, 19.96], [7.53, 4.98, 20.86], [5.13, 7.68, 23.07], [7.69, 4.92, 23.3], [0.68, 5.23, 36.37], [8.5, 4.09, 36.36], [0.55, 2.65, 36.44], [2.57, 3.65, 35.29], [0.07, 3.62, 34.02], [1.04, 1.66, 34.02], [1.56, 5.67, 33.97], [2.57, 3.65, 32.81], [0.59, 5.18, 31.59], [8.59, 4.14, 31.59], [0.56, 2.64, 31.59], [2.58, 3.65, 30.37], [0.06, 3.64, 29.2], [1.08, 1.64, 29.21], [1.56, 5.66, 29.17], [2.63, 3.66, 27.88], [0.6, 5.22, 26.75], [8.55, 4.1, 26.84], [0.62, 2.67, 26.86], [2.67, 3.3, 25.51], [2.7, 1.2, 36.37], [0.43, 0.06, 36.36], [2.57, 8.7, 36.44], [4.59, 9.7, 35.29], [2.08, 9.67, 34.02], [3.06, 7.72, 34.02], [3.58, 1.64, 33.97], [4.59, 9.7, 32.81], [2.61, 1.15, 31.59], [0.52, 0.1, 31.59], [2.57, 8.69, 31.59], [4.58, 9.72, 30.37], [2.1, 9.65, 29.11], [3.03, 7.72, 29.15], [3.6, 1.65, 29.18], [4.59, 9.73, 27.85], [2.67, 1.12, 26.86], [0.47, 0.1, 26.73], [2.52, 8.69, 26.57], [4.82, 9.34, 25.57], [6.73, 3.21, 36.37], [4.47, 2.08, 36.36], [6.6, 0.63, 36.44], [8.62, 1.64, 35.29], [6.12, 1.6, 34.02], [7.09, 9.73, 34.02], [7.61, 3.65, 33.97], [8.62, 1.64, 32.81], [6.64, 3.17, 31.59], [4.55, 2.12, 31.59], [6.61, 0.63, 31.59], [8.63, 1.63, 30.38], [6.13, 1.6, 29.1], [7.1, 9.75, 29.15], [7.62, 3.65, 29.21], [8.65, 1.65, 27.91], [6.7, 3.22, 26.77], [4.57, 2.09, 26.39], [6.69, 0.69, 26.6], [8.82, 1.84, 25.55], [8.75, 9.26, 36.37], [6.48, 8.13, 36.36], [8.62, 6.68, 36.44], [0.56, 7.69, 35.29], [8.13, 7.65, 34.02], [9.11, 5.7, 34.02], [9.63, 9.7, 33.97], [0.56, 7.69, 32.81], [8.66, 9.22, 31.59], [6.57, 8.17, 31.59], [8.62, 6.68, 31.59], [0.56, 7.68, 30.36], [8.15, 7.64, 29.14], [9.1, 5.72, 29.12], [9.64, 9.7, 29.18], [0.53, 7.67, 27.86], [8.73, 9.24, 26.73], [6.59, 8.27, 26.95], [8.53, 6.65, 26.59], [0.43, 7.69, 25.48], [4.72, 7.25, 36.37], [2.45, 6.11, 36.36], [4.59, 4.66, 36.44], [6.61, 5.67, 35.29], [4.1, 5.64, 34.02], [5.08, 3.68, 34.02], [5.6, 7.69, 33.97], [6.61, 5.67, 32.81], [4.63, 7.2, 31.59], [2.54, 6.15, 31.59], [4.59, 4.66, 31.59], [6.61, 5.66, 30.37], [4.1, 5.62, 29.16], [5.08, 3.69, 29.11], [5.59, 7.69, 29.24], [6.59, 5.66, 27.87], [4.48, 7.19, 27.0], [2.43, 6.1, 26.68], [4.58, 4.68, 26.59], [6.06, 6.55, 25.49]], "relaxed_positions_A": [[0.0, 2.52, 6.76], [2.52, 0.0, 7.08], [0.0, 2.53, 9.14], [10.08, 10.08, 10.04], [2.51, 2.52, 10.04], [2.52, 0.0, 10.92], [0.0, 2.52, 13.0], [2.52, 0.0, 13.36], [0.0, 2.52, 16.67], [2.52, 0.0, 17.02], [0.0, 2.52, 19.11], [10.04, 10.09, 19.97], [2.49, 2.54, 20.04], [2.46, 0.02, 20.84], [9.96, 2.51, 22.91], [2.29, 0.08, 23.35], [0.0, 7.57, 6.76], [2.52, 5.04, 7.08], [0.0, 7.57, 9.14], [10.08, 5.04, 10.04], [2.51, 7.56, 10.04], [2.52, 5.04, 10.92], [0.0, 7.56, 13.0], [2.52, 5.04, 13.36], [0.0, 7.56, 16.67], [2.52, 5.04, 17.02], [0.0, 7.56, 19.11], [-0.04, 5.05, 19.99], [2.49, 7.61, 19.93], [2.49, 5.11, 20.83], [-0.06, 7.58, 22.77], [2.49, 5.34, 23.27], [5.05, 2.52, 6.76], [7.56, 0.0, 7.08], [5.05, 2.53, 9.14], [5.04, 10.08, 10.04], [7.56, 2.52, 10.04], [7.56, 0.0, 10.92], [5.04, 2.52, 13.0], [7.56, 0.0, 13.36], [5.04, 2.52, 16.67], [7.56, 0.0, 17.02], [5.04, 2.52, 19.11], [4.99, 0.01, 20.01], [7.57, 2.52, 19.98], [7.48, 0.02, 20.84], [4.68, 2.55, 23.36], [7.53, 10.03, 23.32], [5.05, 7.57, 6.76], [7.56, 5.04, 7.08], [5.05, 7.57, 9.14], [5.04, 5.04, 10.04], [7.56, 7.56, 10.04], [7.56, 5.04, 10.92], [5.04, 7.56, 13.0], [7.56, 5.04, 13.36], [5.04, 7.56, 16.67], [7.56, 5.04, 17.02], [5.04, 7.56, 19.11], [5.02, 5.05, 19.99], [7.54, 7.56, 20.01], [7.49, 5.01, 20.9], [5.09, 7.67, 23.05], [7.61, 4.92, 23.4], [0.73, 5.21, 36.43], [8.54, 4.07, 36.42], [0.6, 2.62, 36.51], [2.62, 3.63, 35.36], [0.11, 3.6, 34.08], [1.09, 1.64, 34.08], [1.61, 5.65, 34.03], [2.62, 3.63, 32.87], [0.64, 5.16, 31.65], [8.63, 4.12, 31.65], [0.6, 2.62, 31.65], [2.63, 3.62, 30.41], [0.12, 3.61, 29.23], [1.12, 1.62, 29.22], [1.61, 5.64, 29.24], [2.66, 3.65, 27.91], [0.63, 5.19, 26.84], [8.61, 4.07, 26.86], [0.66, 2.66, 26.89], [2.72, 3.3, 25.54], [2.74, 1.17, 36.43], [0.48, 0.04, 36.42], [2.61, 8.67, 36.51], [4.63, 9.68, 35.36], [2.13, 9.65, 34.08], [3.1, 7.69, 34.08], [3.62, 1.61, 34.03], [4.63, 9.68, 32.87], [2.65, 1.13, 31.65], [0.56, 0.08, 31.65], [2.62, 8.67, 31.65], [4.63, 9.69, 30.41], [2.14, 9.63, 29.19], [3.08, 7.71, 29.21], [3.65, 1.62, 29.23], [4.63, 9.68, 27.87], [2.72, 1.13, 26.89], [0.54, 0.11, 26.82], [2.54, 8.67, 26.66], [4.84, 9.13, 25.57], [6.78, 3.19, 36.43], [4.51, 2.06, 36.42], [6.65, 0.61, 36.51], [8.67, 1.61, 35.36], [6.16, 1.58, 34.08], [7.14, 9.71, 34.08], [7.66, 3.63, 34.03], [8.67, 1.61, 32.87], [6.69, 3.14, 31.65], [4.6, 2.1, 31.65], [6.65, 0.6, 31.65], [8.66, 1.6, 30.42], [6.19, 1.59, 29.14], [7.13, 9.75, 29.18], [7.68, 3.64, 29.27], [8.7, 1.63, 27.96], [6.74, 3.15, 26.9], [4.61, 2.08, 26.36], [6.73, 0.64, 26.6], [8.9, 1.82, 25.54], [8.79, 9.24, 36.43], [6.53, 8.11, 36.42], [8.66, 6.66, 36.51], [0.6, 7.66, 35.36], [8.18, 7.63, 34.08], [9.15, 5.68, 34.08], [9.67, 9.68, 34.03], [0.6, 7.66, 32.87], [8.7, 9.2, 31.65], [6.61, 8.15, 31.65], [8.67, 6.65, 31.65], [0.6, 7.66, 30.42], [8.19, 7.63, 29.2], [9.14, 5.72, 29.17], [9.68, 9.68, 29.24], [0.56, 7.64, 27.93], [8.83, 9.23, 26.75], [6.67, 8.25, 26.98], [8.57, 6.63, 26.64], [0.44, 7.68, 25.49], [4.76, 7.22, 36.43], [2.49, 6.09, 36.42], [4.63, 4.64, 36.51], [6.65, 5.65, 35.36], [4.14, 5.62, 34.08], [5.12, 3.66, 34.08], [5.64, 7.66, 34.03], [6.65, 5.65, 32.87], [4.67, 7.18, 31.65], [2.58, 6.13, 31.65], [4.63, 4.64, 31.65], [6.64, 5.65, 30.42], [4.18, 5.58, 29.18], [5.12, 3.66, 29.19], [5.64, 7.67, 29.28], [6.64, 5.61, 27.89], [4.51, 7.15, 27.05], [2.43, 6.08, 26.7], [4.65, 4.66, 26.6], [6.06, 6.65, 25.51]], "largest_force_eV_per_A": 0.058}, "run_times": ["structure search with the learned potential PET-MAD and D3 (164 atoms): 306 s on 16 vCPUs (AMD EPYC).", "r²SCAN+rVV10 potentials and edges of a bulk crystal in our DFT code (8 atoms): 6 s on 16 vCPUs (AMD EPYC).", "HSE06 band edges of a bulk crystal in our DFT code (8 atoms): 8 s on 16 vCPUs (AMD EPYC).", "r²SCAN+rVV10 relaxation of a slab in our DFT code, 5 runs (64 to 164 atoms): 45 to 700 s each on 16 vCPUs (Intel Xeon).", "r²SCAN+rVV10 single point of a slab in our DFT code, 2 runs (164 atoms): 224 to 315 s each on 60 vCPUs (Intel Xeon).", "r²SCAN+rVV10 single point of a slab in our DFT code, 3 runs (64 to 100 atoms): 91 to 304 s each on 16 vCPUs (Intel Xeon)."]}